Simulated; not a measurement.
{"formula": "SrAs2O4", "space_group": "C2", "property": "Bader charges", "method": {"name": "r²SCAN+rVV10, with Bader's analysis of the density", "program": "our DFT code", "known_error": "In our tests on over 100 crystals, our DFT code's and VASP's mean charges of an element differed by 0.01 e in the median, and by about 0.3 e at most, in perchlorates, where our DFT code's match a calculation with all the electrons."}, "notes": ["Sites are numbered by element in the order of the structure's list, and are given only where an element's atoms differ by 0.05 e or more.", "A Bader charge is not an oxidation state: in a salt it's usually smaller, and in an alloy it also counts how the atoms share the space.", "Our own script averages the atoms' charges, and gives any maximum of the density on a bond between two like atoms of a non-metal or metalloid to those atoms.", "The remaining notes are on the crystal's structure and ground state.", "The gap in r²SCAN+rVV10 is typically 20 to 30% too narrow, by our tests."], "caution": "The crystal's structure or ground state is in some doubt; see the notes after the results.", "values": {"mean_charges_e": {"Sr": 1.67, "As": 1.75, "O": -1.29}, "charges_of_unlike_sites_e": {"O1": -1.26, "O2": -1.25, "O3": -1.33, "O4": -1.33}, "mean_basin_volumes_Å3": {"Sr": 17.1, "As": 20.5, "O": 15.7}}, "structure": {"cell": {"a": 17.57, "b": 4.435, "c": 6.315, "beta": 93.12}, "sites": [["Sr", "4c", 0.2462, 0, 0.2501], ["As", "4c", 0.0954, 0.4641, 0.4253], ["As", "4c", 0.0915, 0.9651, 0.7835], ["O", "4c", 0.1049, 0.5706, 0.7074], ["O", "4c", 0.1067, 0.0702, 0.5047], ["O", "4c", 0.1821, 0.0103, 0.8969], ["O", "4c", 0.1896, 0.5083, 0.3677]], "relaxed_in": "r²SCAN+rVV10", "starting_structure": "a guess, made by putting other elements into another crystal's structure, and relaxing or resizing it with learned potentials"}, "ground_state": {"method": "r²SCAN+rVV10", "program": "our DFT code", "energy_above_hull_meV_per_atom": 13, "magnetic_order": "none"}, "notes_on_the_results": {"notes": ["The remaining notes are on the crystal's structure and ground state.", "Learned potentials relaxed some other structures of this formula and put them higher, and DFT didn't calculate them, so one may still be lower."]}, "run_times": {"this_property": ["Our DFT code, r²SCAN+rVV10 single point with Bader charges (14 atoms, 162 k-points): 17 s on 16 vCPUs (AMD EPYC)."]}}